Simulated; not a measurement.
{"material": "P6₃mc GaN(11-20) on P4₂/mbc SeO₂(100)", "family": "junctions of semiconductors and insulators", "design": {"substrate": "SeO2", "film": "GaN", "fit": 1}, "method": "One abrupt interface between two stoichiometric slabs in vacuum, at 0 K, with the film strained to the substrate. Indices are on the axes of each space group's standard setting. Each crystal was relaxed beforehand in r²SCAN+rVV10 in VASP. The learned potential PET-MAD ranked its faces and endings, and with D3 chose the arrangement, and but for magnetic metals and some other magnets set the film's thinning and inner displacements and each slab's far face, which DFT holds as they are. r²SCAN+rVV10 in our DFT code (PAW, 480 eV, dipole correction) relaxed up to 6 Å on each side of the interface, and the same atoms of each slab alone, for up to three pairs of endings. The values are those of the pair with the highest work of separation less the cost of its two cuts, which is the potential's less what the bare slabs gain in DFT. Band edges are those of the unstrained bulk crystals in HSE06, plus any spin–orbit shift from r²SCAN in VASP, lined up by the atoms' potentials in each slab's middle, and followed to the interface along any field there.", "check_against_measurements": {"summary": "The valence offsets were compared with published measurements on 103 pairs, whatever face was measured, and the conduction offsets on 40, many of them derived from measured gaps. They were 0.91 and 0.93 eV off (root mean square). Half of the valence offsets were within 0.38 eV, but 19 missed by over 1 eV, and the worst by 3.9 eV. Sorted afterwards, those with a face that is said to be made neutral by a partly filled plane, or with a warning of a field, did no better than predicting no change, and those with a gap of over 6 eV were about 1.2 eV off. The work and the dipole are unchecked. About a fifth of the library was added after this comparison: most of its magnets, ordered alloys and semimetals, every crystal of over 24 atoms, and those with Pr, Nd or a noble gas.", "properties": {"valence offset": {"bar": "missed, with a mean error in a change of 0.92 eV, against a bar of 0.35 and 1.76 for predicting no change", "least_change_taken_as_resolved": "0.95 eV"}, "conduction offset": {"bar": "missed, with a mean error in a change of 0.70 eV, against a bar of 0.35 and 1.42 for predicting no change", "least_change_taken_as_resolved": "0.95 eV"}}}, "warnings": ["Nothing tests how far the two crystals would react in time, or whether this interface could be grown. Other faces, endings or oxygen contents can give very different values."], "caution": "Some of these results are doubtful; see the notes after them.", "substrate": {"formula": "SeO2", "space_group": "P4_2/mbc", "lattice_lengths_A": [8.244, 8.244, 5.059], "face": "(100)", "cells_in_the_ending": 1, "outer_planes_before_relaxing": "O, SeO₂ at 1.6 Å, SeO at 2.1 Å, SeO at 3.1 Å", "on_the_relaxed_bare_face": "each element's outermost atom lies at a depth of 0.0 Å for O and 1.6 Å for Se", "hse06_gap_eV": 5.02, "r2scan_rvv10_gap_without_spin_orbit_coupling_eV": 4.0, "spin_orbit_coupling_included": true, "bare_ionisation_energy_eV": 9.15, "bare_electron_affinity_eV": 4.13}, "film": {"formula": "GaN", "space_group": "P6_3mc", "lattice_lengths_A": [3.182, 3.182, 5.183], "face": "(11-20)", "cells_in_the_ending": 1, "outer_planes_before_relaxing": "Ga₂N₂, Ga₂N₂ at 1.6 Å", "on_the_relaxed_bare_face": "each element's outermost atom lies at a depth of 0.0 Å for N and 0.2 Å for Ga", "note": "The lattice lengths are the unstrained crystal's, and the bare levels the strained film's.", "hse06_gap_eV": 3.2, "r2scan_rvv10_gap_without_spin_orbit_coupling_eV": 2.32, "spin_orbit_coupling_included": true, "bare_ionisation_energy_eV": 6.58, "bare_electron_affinity_eV": 3.38}, "fit": "3 cells of GaN(11-20) on 2 of SeO₂(100), with [0001] along [001], in 83.4 Å² and 264 atoms; the film is strained by −0.3% and −2.4% in the plane and +0.9% along its normal", "values": {"valence_offset_eV": 2.45, "conduction_offset_eV": 0.63, "work_of_separation_J_per_m2": 0.69, "shortest_distance_across_A": 1.83, "interface_dipole_eV": -0.12, "alignment": "staggered (type II), with the lower conduction edge in SeO₂ and the higher valence edge in GaN"}, "standard_errors": {}, "definitions": {"valence_offset_eV": "The film's valence edge less the substrate's.", "conduction_offset_eV": "The film's conduction edge less the substrate's.", "work_of_separation_J_per_m2": "The energy to part the interface into two relaxed slabs, with the film still strained.", "shortest_distance_across_A": "The shortest distance between an atom of the substrate and one of the film.", "interface_dipole_eV": "How far joining raises the film's levels against the substrate's, from where a common vacuum level puts them."}, "search": ["the learned potential PET-MAD, with D3's dispersion, relaxed 32 placings, and has a work of separation of 0.61 J/m² for this one", "SeO₂ ends, before relaxing and in one cell of its face, in O, SeO₂ at 1.6 Å, SeO at 2.1 Å, SeO at 3.1 Å", "GaN ends, before relaxing and in one cell of its face, in Ga₂N₂, Ga₂N₂ at 1.6 Å"], "other_endings": [], "bonding": "shortest distance across 1.83 Å (N–Se, the film's atom first); contacts within 1.17 times their covalent radii and 0.7 Å of both atoms' shortest: N–Se 1.2 per nm² at 1.83 Å, Ga–O 4.8 per nm² at 1.97–2.02 Å", "structure": {"cell_A": [[5.059, 0.0, 0.0], [0.0, 16.487, 0.0], [0.0, 0.0, 56.0]], "symbols": "O Se O O O Se Se O O O Se O O Se O O O Se Se O O O Se O O Se O O O Se Se O O O Se O O Se O O O Se Se O O O Se O O Se O O O Se Se O O O Se O O Se O O O Se Se O O O Se O O Se O O O Se Se O O O Se O O Se O O O Se Se O O O Se O O Se O O O Se Se O O O Se O O Se O O O Se Se O O O Se O Ga Ga N N Ga Ga N N Ga Ga N N Ga Ga N N Ga Ga N N Ga Ga N N Ga Ga N N Ga Ga N N Ga Ga N N Ga Ga N N Ga Ga N N Ga Ga N N Ga Ga N N Ga Ga N N Ga Ga N N Ga Ga N N Ga Ga N N Ga Ga N N Ga Ga N N Ga Ga N N Ga Ga N N Ga Ga N N Ga Ga N N Ga Ga N N Ga Ga N N Ga Ga N N Ga Ga N N Ga Ga N N Ga Ga N N Ga Ga N N Ga Ga N N Ga Ga N N Ga Ga N N Ga Ga N N Ga Ga N N Ga Ga N N", "substrate_atoms": 120, "positions_from_the_learned_potential_A": [[5.04, 2.52, 7.53], [5.05, 2.3, 9.1], [1.25, 0.96, 9.29], [3.79, 0.95, 9.3], [2.54, 3.68, 9.46], [2.53, 5.26, 9.82], [2.52, 1.07, 10.53], [2.51, 7.72, 10.99], [3.81, 5.26, 11.07], [1.21, 5.24, 11.03], [5.05, 6.59, 11.21], [5.06, 1.47, 11.87], [0.01, 6.76, 12.82], [5.06, 1.72, 13.48], [1.27, 3.01, 13.54], [3.79, 3.02, 13.54], [2.53, 0.5, 13.83], [2.53, 7.13, 14.11], [2.53, 3.01, 14.83], [2.53, 4.62, 15.11], [3.79, 7.11, 15.4], [1.26, 7.11, 15.4], [0.0, 5.82, 15.42], [0.0, 2.7, 16.03], [0.0, 5.54, 17.03], [0.0, 2.42, 17.64], [1.26, 1.13, 17.66], [3.79, 1.13, 17.66], [2.53, 3.62, 17.95], [2.53, 5.24, 18.23], [2.53, 1.11, 18.95], [2.53, 7.74, 19.24], [3.79, 5.25, 19.52], [1.26, 5.25, 19.52], [0.0, 6.54, 19.54], [0.0, 1.42, 20.15], [0.0, 6.83, 21.16], [0.0, 1.7, 21.77], [1.26, 2.99, 21.78], [3.79, 2.99, 21.78], [2.53, 0.5, 22.07], [2.53, 7.13, 22.35], [2.53, 3.01, 23.07], [2.53, 4.59, 23.43], [3.79, 7.1, 23.68], [1.27, 7.1, 23.67], [0.0, 5.83, 23.65], [5.02, 2.15, 24.78], [0.01, 5.43, 25.25], [0.1, 2.32, 26.37], [1.4, 1.07, 26.7], [3.98, 1.01, 27.05], [2.65, 3.66, 26.53], [2.63, 5.29, 26.62], [2.57, 1.38, 28.06], [2.56, 7.85, 27.42], [3.9, 5.51, 27.9], [1.33, 5.47, 27.89], [0.1, 6.78, 27.6], [0.09, 7.71, 28.96], [5.04, 10.77, 7.53], [5.05, 10.55, 9.1], [1.25, 9.2, 9.29], [3.79, 9.2, 9.3], [2.54, 11.93, 9.46], [2.53, 13.51, 9.82], [2.52, 9.31, 10.53], [2.51, 15.97, 10.99], [3.81, 13.5, 11.07], [1.21, 13.48, 11.03], [5.05, 14.83, 11.21], [5.06, 9.71, 11.87], [0.01, 15.0, 12.82], [5.06, 9.97, 13.48], [1.27, 11.26, 13.54], [3.79, 11.26, 13.54], [2.53, 8.75, 13.83], [2.53, 15.37, 14.11], [2.53, 11.25, 14.83], [2.53, 12.87, 15.11], [3.79, 15.36, 15.4], [1.26, 15.36, 15.4], [0.0, 14.07, 15.42], [0.0, 10.95, 16.03], [0.0, 13.78, 17.03], [0.0, 10.66, 17.64], [1.26, 9.37, 17.66], [3.79, 9.37, 17.66], [2.53, 11.86, 17.95], [2.53, 13.48, 18.23], [2.53, 9.36, 18.95], [2.53, 15.98, 19.24], [3.79, 13.5, 19.52], [1.26, 13.5, 19.52], [0.0, 14.79, 19.54], [0.0, 9.66, 20.15], [0.0, 15.07, 21.16], [0.0, 9.95, 21.77], [1.26, 11.24, 21.78], [3.79, 11.24, 21.78], [2.53, 8.75, 22.07], [2.53, 15.37, 22.35], [2.53, 11.25, 23.07], [2.53, 12.86, 23.37], [3.79, 15.4, 23.65], [1.27, 15.37, 23.68], [5.05, 14.12, 23.68], [0.02, 11.03, 24.33], [5.04, 13.89, 25.31], [0.09, 10.88, 25.93], [1.4, 9.61, 25.96], [4.0, 9.49, 26.19], [2.83, 11.98, 26.05], [2.77, 13.57, 26.39], [2.59, 9.46, 27.28], [2.49, 16.37, 28.8], [3.89, 13.53, 27.8], [1.41, 13.34, 27.56], [0.25, 14.57, 28.13], [0.36, 14.17, 29.7], [2.05, 14.03, 48.24], [4.58, 10.0, 48.23], [0.25, 13.81, 48.47], [2.78, 10.22, 48.47], [2.17, 11.12, 46.89], [4.7, 12.92, 46.89], [0.25, 11.09, 46.85], [2.77, 12.94, 46.85], [2.17, 13.86, 45.22], [4.7, 10.18, 45.22], [0.23, 13.84, 45.25], [2.76, 10.2, 45.25], [2.17, 11.1, 43.64], [4.7, 12.94, 43.64], [0.24, 11.1, 43.64], [2.77, 12.94, 43.64], [2.17, 13.85, 42.04], [4.7, 10.19, 42.04], [0.24, 13.85, 42.04], [2.77, 10.19, 42.04], [2.17, 11.1, 40.43], [4.7, 12.94, 40.43], [0.24, 11.1, 40.43], [2.77, 12.94, 40.43], [2.17, 13.85, 38.83], [4.7, 10.19, 38.83], [0.24, 13.85, 38.83], [2.77, 10.19, 38.83], [2.17, 11.1, 37.22], [4.7, 12.94, 37.22], [0.24, 11.1, 37.22], [2.77, 12.94, 37.22], [2.17, 13.85, 35.61], [4.71, 10.19, 35.6], [0.24, 13.84, 35.64], [2.78, 10.2, 35.63], [2.18, 11.11, 34.03], [4.71, 12.93, 34.02], [0.25, 11.08, 34.01], [2.78, 12.95, 34.03], [2.19, 13.86, 32.37], [4.72, 10.17, 32.33], [0.27, 13.85, 32.45], [2.79, 10.17, 32.44], [2.08, 11.28, 31.05], [4.68, 12.83, 30.91], [0.29, 11.07, 30.78], [2.84, 12.93, 30.87], [2.05, 8.54, 48.24], [4.58, 4.51, 48.23], [0.25, 8.32, 48.47], [2.78, 4.73, 48.47], [2.17, 5.62, 46.89], [4.7, 7.42, 46.89], [0.25, 5.6, 46.85], [2.77, 7.45, 46.85], [2.17, 8.36, 45.22], [4.7, 4.69, 45.22], [0.23, 8.34, 45.25], [2.76, 4.71, 45.25], [2.17, 5.61, 43.64], [4.7, 7.44, 43.64], [0.24, 5.6, 43.64], [2.77, 7.45, 43.64], [2.17, 8.35, 42.04], [4.7, 4.69, 42.04], [0.24, 8.35, 42.04], [2.77, 4.7, 42.04], [2.17, 5.61, 40.43], [4.7, 7.44, 40.43], [0.24, 5.6, 40.43], [2.77, 7.45, 40.43], [2.17, 8.35, 38.83], [4.7, 4.69, 38.83], [0.24, 8.35, 38.83], [2.77, 4.7, 38.83], [2.17, 5.61, 37.22], [4.7, 7.44, 37.22], [0.24, 5.6, 37.22], [2.77, 7.45, 37.22], [2.17, 8.36, 35.61], [4.7, 4.7, 35.62], [0.24, 8.35, 35.62], [2.77, 4.69, 35.64], [2.17, 5.62, 34.05], [4.7, 7.46, 33.99], [0.24, 5.61, 34.05], [2.77, 7.46, 34.03], [2.18, 8.35, 32.36], [4.7, 4.7, 32.42], [0.25, 8.33, 32.37], [2.78, 4.7, 32.47], [2.05, 5.77, 31.04], [4.64, 7.27, 30.83], [0.26, 5.51, 30.86], [2.79, 7.44, 30.83], [2.05, 3.04, 48.24], [4.58, 15.5, 48.23], [0.25, 2.82, 48.47], [2.78, 15.72, 48.47], [2.17, 0.13, 46.89], [4.7, 1.93, 46.89], [0.25, 0.1, 46.85], [2.77, 1.95, 46.85], [2.17, 2.86, 45.22], [4.7, 15.68, 45.22], [0.23, 2.84, 45.25], [2.76, 15.7, 45.25], [2.17, 0.11, 43.64], [4.7, 1.95, 43.64], [0.24, 0.11, 43.64], [2.77, 1.95, 43.64], [2.17, 2.86, 42.04], [4.7, 15.69, 42.04], [0.24, 2.85, 42.04], [2.77, 15.69, 42.04], [2.17, 0.11, 40.43], [4.7, 1.95, 40.43], [0.24, 0.11, 40.43], [2.77, 1.95, 40.43], [2.17, 2.86, 38.83], [4.7, 15.69, 38.83], [0.24, 2.85, 38.83], [2.77, 15.69, 38.83], [2.17, 0.11, 37.22], [4.7, 1.95, 37.22], [0.24, 0.11, 37.22], [2.77, 1.95, 37.22], [2.17, 2.86, 35.62], [4.7, 15.68, 35.61], [0.24, 2.86, 35.65], [2.77, 15.69, 35.62], [2.17, 0.1, 33.99], [4.7, 1.93, 34.07], [0.24, 0.09, 34.02], [2.77, 1.95, 34.03], [2.17, 2.88, 32.4], [4.72, 15.67, 32.35], [0.25, 2.89, 32.51], [2.79, 15.7, 32.37], [2.11, 0.24, 30.87], [4.59, 1.84, 31.11], [0.26, 0.19, 30.85], [2.79, 2.02, 30.82]], "relaxed_positions_A": [[5.04, 2.52, 7.53], [5.05, 2.3, 9.1], [1.25, 0.96, 9.29], [3.79, 0.95, 9.3], [2.54, 3.68, 9.46], [2.53, 5.26, 9.82], [2.52, 1.07, 10.53], [2.51, 7.72, 10.99], [3.81, 5.26, 11.07], [1.21, 5.24, 11.03], [5.05, 6.59, 11.21], [5.06, 1.47, 11.87], [0.01, 6.76, 12.82], [5.06, 1.72, 13.48], [1.27, 3.01, 13.54], [3.79, 3.02, 13.54], [2.53, 0.5, 13.83], [2.53, 7.13, 14.11], [2.53, 3.01, 14.83], [2.53, 4.62, 15.11], [3.79, 7.11, 15.4], [1.26, 7.11, 15.4], [0.0, 5.82, 15.42], [0.0, 2.7, 16.03], [0.0, 5.54, 17.03], [0.0, 2.42, 17.64], [1.26, 1.13, 17.66], [3.79, 1.13, 17.66], [2.53, 3.62, 17.95], [2.53, 5.24, 18.23], [2.53, 1.11, 18.95], [2.53, 7.74, 19.24], [3.79, 5.25, 19.52], [1.26, 5.25, 19.52], [0.0, 6.54, 19.54], [0.0, 1.42, 20.15], [0.0, 6.83, 21.16], [0.0, 1.7, 21.77], [1.26, 2.99, 21.78], [3.79, 2.99, 21.78], [2.53, 0.5, 22.07], [2.53, 7.13, 22.35], [2.53, 3.01, 23.07], [2.53, 4.61, 23.39], [3.79, 7.12, 23.64], [1.27, 7.12, 23.64], [-0.0, 5.82, 23.66], [5.28, 2.69, 24.44], [-0.0, 5.54, 25.27], [0.4, 2.55, 26.08], [1.12, 1.14, 26.38], [4.4, 2.03, 29.02], [2.47, 3.77, 26.45], [2.5, 5.42, 26.57], [2.72, 1.69, 29.05], [2.44, 8.06, 27.35], [3.78, 5.57, 27.82], [1.23, 5.59, 27.83], [-0.02, 6.89, 27.59], [-0.0, 7.66, 29.02], [5.04, 10.77, 7.53], [5.05, 10.55, 9.1], [1.25, 9.2, 9.29], [3.79, 9.2, 9.3], [2.54, 11.93, 9.46], [2.53, 13.51, 9.82], [2.52, 9.31, 10.53], [2.51, 15.97, 10.99], [3.81, 13.5, 11.07], [1.21, 13.48, 11.03], [5.05, 14.83, 11.21], [5.06, 9.71, 11.87], [0.01, 15.0, 12.82], [5.06, 9.97, 13.48], [1.27, 11.26, 13.54], [3.79, 11.26, 13.54], [2.53, 8.75, 13.83], [2.53, 15.37, 14.11], [2.53, 11.25, 14.83], [2.53, 12.87, 15.11], [3.79, 15.36, 15.4], [1.26, 15.36, 15.4], [0.0, 14.07, 15.42], [0.0, 10.95, 16.03], [0.0, 13.78, 17.03], [0.0, 10.66, 17.64], [1.26, 9.37, 17.66], [3.79, 9.37, 17.66], [2.53, 11.86, 17.95], [2.53, 13.48, 18.23], [2.53, 9.36, 18.95], [2.53, 15.98, 19.24], [3.79, 13.5, 19.52], [1.26, 13.5, 19.52], [0.0, 14.79, 19.54], [0.0, 9.66, 20.15], [0.0, 15.07, 21.16], [0.0, 9.95, 21.77], [1.26, 11.24, 21.78], [3.79, 11.24, 21.78], [2.53, 8.75, 22.07], [2.53, 15.37, 22.35], [2.53, 11.25, 23.07], [2.51, 12.85, 23.35], [3.79, 15.39, 23.63], [1.26, 15.4, 23.61], [5.06, 14.1, 23.67], [-0.15, 11.14, 24.34], [5.09, 13.89, 25.27], [0.02, 11.17, 25.95], [1.43, 9.96, 25.92], [4.05, 9.73, 26.41], [2.92, 12.29, 26.27], [2.76, 13.9, 26.62], [2.5, 9.68, 27.32], [2.59, 16.44, 28.96], [3.79, 13.9, 28.13], [1.29, 13.71, 27.49], [0.18, 14.82, 28.64], [0.56, 13.75, 29.81], [2.01, 13.7, 48.23], [4.54, 9.67, 48.23], [0.2, 13.48, 48.47], [2.73, 9.89, 48.47], [2.13, 10.78, 46.88], [4.65, 12.59, 46.88], [0.2, 10.76, 46.84], [2.73, 12.61, 46.84], [2.12, 13.52, 45.22], [4.65, 9.85, 45.22], [0.19, 13.5, 45.25], [2.72, 9.87, 45.25], [2.13, 10.77, 43.64], [4.65, 12.6, 43.64], [0.19, 10.76, 43.64], [2.72, 12.61, 43.64], [2.13, 13.52, 42.04], [4.65, 9.86, 42.03], [0.19, 13.51, 42.03], [2.72, 9.86, 42.04], [2.13, 10.77, 40.43], [4.65, 12.6, 40.43], [0.19, 10.76, 40.43], [2.72, 12.61, 40.43], [2.13, 13.52, 38.83], [4.65, 9.86, 38.82], [0.19, 13.51, 38.82], [2.72, 9.86, 38.83], [2.13, 10.77, 37.22], [4.65, 12.6, 37.22], [0.19, 10.76, 37.22], [2.72, 12.61, 37.22], [2.13, 13.52, 35.63], [4.66, 9.85, 35.61], [0.2, 13.52, 35.64], [2.73, 9.85, 35.64], [2.13, 10.76, 34.05], [4.67, 12.58, 34.06], [0.21, 10.74, 34.02], [2.74, 12.6, 34.06], [2.15, 13.48, 32.42], [4.68, 9.84, 32.35], [0.23, 13.5, 32.5], [2.75, 9.85, 32.44], [2.04, 10.94, 31.04], [4.64, 12.49, 30.96], [0.24, 10.74, 30.78], [2.81, 12.6, 30.88], [2.01, 8.2, 48.23], [4.54, 4.17, 48.23], [0.2, 7.98, 48.47], [2.73, 4.39, 48.47], [2.13, 5.29, 46.88], [4.65, 7.09, 46.88], [0.2, 5.26, 46.84], [2.73, 7.11, 46.84], [2.12, 8.03, 45.22], [4.65, 4.35, 45.22], [0.19, 8.01, 45.25], [2.72, 4.37, 45.25], [2.13, 5.27, 43.64], [4.65, 7.11, 43.64], [0.19, 5.27, 43.64], [2.72, 7.11, 43.64], [2.13, 8.02, 42.04], [4.65, 4.36, 42.03], [0.19, 8.02, 42.03], [2.72, 4.36, 42.04], [2.13, 5.27, 40.43], [4.65, 7.11, 40.43], [0.19, 5.27, 40.43], [2.72, 7.11, 40.43], [2.13, 8.02, 38.83], [4.65, 4.36, 38.82], [0.19, 8.02, 38.82], [2.72, 4.36, 38.83], [2.13, 5.27, 37.22], [4.65, 7.11, 37.22], [0.19, 5.27, 37.22], [2.72, 7.11, 37.22], [2.12, 8.02, 35.62], [4.65, 4.37, 35.61], [0.2, 8.01, 35.61], [2.72, 4.36, 35.62], [2.11, 5.31, 34.04], [4.65, 7.12, 34.0], [0.18, 5.26, 34.01], [2.72, 7.13, 34.02], [2.12, 8.03, 32.37], [4.64, 4.39, 32.37], [0.2, 8.01, 32.37], [2.71, 4.39, 32.41], [1.98, 5.49, 31.01], [4.56, 6.99, 30.86], [0.18, 5.23, 30.79], [2.72, 7.15, 30.8], [2.01, 2.71, 48.23], [4.54, 15.16, 48.23], [0.2, 2.49, 48.47], [2.73, 15.39, 48.47], [2.13, -0.21, 46.88], [4.65, 1.59, 46.88], [0.2, -0.23, 46.84], [2.73, 1.62, 46.84], [2.12, 2.53, 45.22], [4.65, 15.34, 45.22], [0.19, 2.51, 45.25], [2.72, 15.36, 45.25], [2.13, -0.22, 43.64], [4.65, 1.61, 43.64], [0.19, -0.23, 43.64], [2.72, 1.62, 43.64], [2.13, 2.52, 42.04], [4.65, 15.35, 42.03], [0.19, 2.52, 42.03], [2.72, 15.36, 42.04], [2.13, -0.22, 40.43], [4.65, 1.61, 40.43], [0.19, -0.23, 40.43], [2.72, 1.62, 40.43], [2.13, 2.52, 38.83], [4.65, 15.35, 38.82], [0.19, 2.52, 38.82], [2.72, 15.36, 38.83], [2.13, -0.22, 37.22], [4.65, 1.61, 37.22], [0.19, -0.23, 37.22], [2.72, 1.62, 37.22], [2.12, 2.53, 35.62], [4.66, 15.35, 35.62], [0.19, 2.52, 35.61], [2.73, 15.37, 35.61], [2.12, -0.22, 34.02], [4.64, 1.61, 34.03], [0.19, -0.22, 34.0], [2.71, 1.62, 33.99], [2.08, 2.61, 32.45], [4.68, 15.3, 32.4], [0.17, 2.53, 32.4], [2.75, 15.34, 32.41], [2.06, -0.29, 30.89], [4.69, 1.5, 30.92], [0.19, -0.27, 30.8], [2.69, 1.6, 30.88]], "largest_force_eV_per_A": 0.047}, "notes_on_the_results": {"warnings": ["The joined cell has rearranged, moving an atom of O in SeO₂ by 3.3 Å, and another search could end elsewhere.", "The crystals have begun to react or mix, and the values include that. These atoms have lost at least half of their shortest bonds to their own crystal, and are bonded to the other: 1 O of SeO₂ (from Se to Ga)."]}, "run_times": ["structure search with the learned potential PET-MAD and D3 (264 atoms): 699 s on 16 vCPUs (Intel Xeon).", "r²SCAN+rVV10 potentials and edges of a bulk crystal in our DFT code, 2 runs (4 to 24 atoms): 6 s each on 16 vCPUs (AMD EPYC, Intel Xeon).", "HSE06 band edges of a bulk crystal in our DFT code, 2 runs (4 to 24 atoms): 9 to 14 s each on 16 vCPUs (AMD EPYC, Intel Xeon).", "r²SCAN+rVV10 relaxation of a slab in our DFT code, 4 runs (120 to 264 atoms): 227 to 3,886 s each on 16 vCPUs (AMD EPYC).", "r²SCAN+rVV10 single point of a slab in our DFT code, 3 runs (120 to 264 atoms): 73 to 709 s each on 16 vCPUs (AMD EPYC)."]}